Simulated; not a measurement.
{"formula": "La2YB10O19", "space_group": "C2", "property": "Bader charges", "method": {"name": "r²SCAN, with Bader's analysis of the density", "program": "our DFT code", "known_error": "In our tests on over 100 crystals, our DFT code's and VASP's mean charges of an element differed by 0.01 e in the median, and by about 0.3 e at most, in perchlorates, where our DFT code's match a calculation with all the electrons."}, "notes": ["Sites are numbered by element in the order of the structure's list, and are given only where an element's atoms differ by 0.05 e or more.", "A Bader charge is not an oxidation state: in a salt it's usually smaller, and in an alloy it also counts how the atoms share the space.", "Our own script averages the atoms' charges, and gives any maximum of the density on a bond between two like atoms of a non-metal or metalloid to those atoms.", "Electrons between the atoms, as in an electride, count as an atom's unless the density has a maximum there.", "The remaining notes are on the crystal's structure and ground state.", "Without a U, r²SCAN can turn an insulating oxide or halide with moments into a metal.", "r²SCAN can give a metal moments that are too large, or that the real one lacks, and can choose the wrong order."], "caution": "The crystal's structure or ground state is in some doubt; see the notes after the results.", "structure": {"cell": {"a": 11.077, "b": 6.58, "c": 9.152, "beta": 91.1}, "sites": [["La", "4c", 0.1613, 0, 0.6399], ["Y", "2a", 0, 0.178, 0], ["B", "4c", 0.0407, 0.679, 0.3337], ["B", "4c", 0.068, 0.3107, 0.3753], ["B", "4c", 0.1121, 0.4412, 0.7715], ["B", "4c", 0.1768, 0.9937, 0.2934], ["B", "4c", 0.2376, 0.9883, 0.0284], ["O", "2b", 0, 0.2393, 0.5], ["O", "4c", 0.013, 0.2916, 0.7556], ["O", "4c", 0.0737, 0.8781, 0.3601], ["O", "4c", 0.0698, 0.6467, 0.7281], ["O", "4c", 0.1104, 0.5244, 0.3865], ["O", "4c", 0.1537, 0.0229, 0.1377], ["O", "4c", 0.1453, 0.4393, 0.9295], ["O", "4c", 0.1787, 0.1905, 0.3683], ["O", "4c", 0.1955, 0.014, 0.8921], ["O", "4c", 0.2133, 0.3803, 0.6823]], "relaxed_in": "r²SCAN", "starting_structure": "a guess, made by putting other elements into another crystal's structure, and relaxing or resizing it with learned potentials"}, "values": {"mean_charges_e": {"La": 2.19, "Y": 2.05, "B": 2.43, "O": -1.62}, "charges_of_unlike_sites_e": {"O1": -1.61, "O2": -1.61, "O3": -1.63, "O4": -1.62, "O5": -1.62, "O6": -1.64, "O7": -1.63, "O8": -1.61, "O9": -1.57, "O10": -1.62}, "mean_basin_volumes_Å3": {"La": 18.6, "Y": 17.1, "B": 1.4, "O": 14.0}}, "ground_state": {"method": "r²SCAN", "program": "our DFT code", "energy_above_hull_meV_per_atom": 66, "magnetic_order": "ferromagnetic", "kind_of_order_is_decided_in_this_method": false}, "notes_on_the_results": {"notes": ["The remaining notes are on the crystal's structure and ground state.", "The magnetic order is undecided, since the lowest states are too close to rank with confidence.", "The ground state's Fermi level lies about 0.3 eV above a gap of about 5.8 eV, with 1 electron between them for every 32 atoms. A functional without exact exchange, or a high symmetry, can spread out a carrier that the real crystal traps."]}, "run_times": {"this_property": ["Our DFT code, r²SCAN single point with Bader charges (32 atoms, 288 k-points, spin-polarised): 3.4 min on 16 vCPUs (AMD EPYC)."]}}